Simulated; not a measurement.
{"formula": "Ti6Si2S", "space_group": "P-62m", "property": "plasma frequency and Fermi velocity", "method": {"name": "r²SCAN", "program": "The DFT code and BoltzTraP2 26.3.1", "known_error": "In our tests on 28 metals, its plasma frequencies missed the measured ones by 13% in the median and were mostly too high, most of all in the magnets Fe and FeSn, at 1.7 and 2.6 times the measured."}, "notes": ["BoltzTraP2 interpolated the bands from 800 irreducible k-points. The sums over the Fermi surface are at 300 K, without spin–orbit coupling. The plasma frequency is Drude's, unscreened. All electrons are taken to have one mean free path λ, which isn't calculated. Correlations that make electrons heavier are left out."], "values": {"plasma_frequency_eV": 1.87, "rms_fermi_velocity_1e5_m_per_s": 1.76, "resistivity_times_mean_free_path_1e-16_ohm_m2": 28.3, "lowest_plasma_frequency_eV": 1.75, "highest_plasma_frequency_eV": 2.1, "resistivity_times_mean_free_path_along_best_axis_1e-16_ohm_m2": 25.8, "resistivity_times_mean_free_path_along_worst_axis_1e-16_ohm_m2": 29.8}, "structure": {"cell": {"a": 6.749, "c": 3.439}, "sites": [["Ti", "3f", 0.2532, 0, 0], ["Ti", "3g", 0.5993, 0, 0.5], ["Si", "2c", "1/3", "2/3", 0], ["S", "1b", 0, 0, 0.5]], "relaxed_in": "r²SCAN", "starting_structure": "a guess, made by putting other elements into another crystal's structure, and relaxing or resizing it with learned potentials"}, "ground_state": {"method": "r²SCAN", "program": "dft", "energy_above_hull_meV_per_atom": 2, "magnetic_order": "none"}, "notes_on_the_results": {"notes": ["The plasma frequency is 1.75 eV in the ab plane and 2.10 along c, with a root mean square of 1.87. On their own k-mesh, these sums have 0.65 states per eV and atom at the Fermi level.", "The resistivity times λ is 29.8 × 10⁻¹⁶ Ω m² in the ab plane and 25.8 along c, with a harmonic mean of 28.3."]}, "run_times": {"this_property": ["r²SCAN single point with band energies, 2 runs (9 atoms, 432 k-points): 20 s (bands at 64 k-points) and 24 s (bands at 140 k-points) on 4 vCPUs (AMD EPYC).", "r²SCAN single point with band energies, 5 runs (9 atoms, 432 k-points): from 11 s (bands at 336 k-points) to 18 s (bands at 800 k-points) on 16 vCPUs (AMD EPYC), summing to 65 s.", "BoltzTraP2, band interpolation and Boltzmann transport, 4 runs (9 atoms, 7 bands): from 4 s (64 irreducible k-points) to 10 s (800 irreducible k-points) on 4 vCPUs (AMD EPYC), summing to 24 s.", "Together these used 22 vCPU-minutes."]}}